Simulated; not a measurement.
{"formula": "BaGa4O7", "space_group": "P6_3/m", "property": "effective masses", "method": {"name": "r²SCAN without spin–orbit coupling or phonons, as the bare bands' conductivity masses, averaged over each edge's carriers at 300 K", "program": "The DFT code and BoltzTraP2 26.3.1", "known_error": "In our tests against HSE06 with spin–orbit coupling, r²SCAN's mean masses were 8% off for the electrons of 12 semiconductors and 13% off for the holes of nine, which were mostly too light."}, "notes": ["A carrier's mass is the harmonic mean over directions.", "The distance to the next band is the least at one k-point, among the states within 0.1 eV of the edge.", "Coordinates of k are in the reciprocal axes of the conventional cell.", "The remaining notes are on the crystal's structure and ground state.", "The gap in r²SCAN is typically 20 to 30% too narrow, by our tests."], "caution": "The crystal's structure or ground state is in some doubt; see the notes after the results.", "values": {"electron_mass_mₑ": 0.32, "electron_masses_by_direction_mₑ": {"in the ab plane": 0.31, "along c": 0.35}, "electron_density_of_states_mass_mₑ": 0.32, "effective_density_of_conduction_states_at_300_K_per_cm3": 4.5e+18, "conduction_bottom_at": "Γ", "distance_to_the_next_conduction_band_eV": 0.97, "hole_mass_mₑ": 2.6, "hole_masses_by_direction_mₑ": {"in the ab plane": 1.9, "along c": 11}, "hole_density_of_states_mass_mₑ": 9.7, "effective_density_of_valence_states_at_300_K_per_cm3": 7.6e+20, "valence_top_at": "near k = (0.1, 0.1, 0)", "distance_to_the_next_valence_band_eV": 0.0}, "structure": {"cell": {"a": 5.08, "c": 13.708}, "sites": [["Ba", "2c", "1/3", "2/3", 0.25], ["Ga", "4e", 0, 0, 0.115], ["Ga", "4f", "1/3", "2/3", 0.5067], ["O", "2a", 0, 0, 0.25], ["O", "12i", 0.0076, 0.3557, 0.081]], "relaxed_in": "r²SCAN", "starting_structure": "a guess, made by putting other elements into another crystal's structure, and relaxing or resizing it with learned potentials"}, "ground_state": {"method": "r²SCAN", "program": "dft", "energy_above_hull_meV_per_atom": 0, "magnetic_order": "none"}, "notes_on_the_results": {"notes": ["The remaining notes are on the crystal's structure and ground state.", "Learned potentials relaxed some other structures of this formula and put them higher, and DFT didn't calculate them, so one may still be lower."]}, "run_times": {"this_property": ["r²SCAN single point with band energies, 6 runs (24 atoms, 50 k-points): from 6 s (bands at 24 k-points) to 32 s (bands at 320 k-points) on 16 vCPUs (AMD EPYC), summing to 2.1 min.", "r²SCAN single point with band energies (24 atoms, 50 k-points, bands at 1 k-point): 10 s on 4 vCPUs (AMD EPYC).", "BoltzTraP2, band interpolation and Boltzmann transport (24 atoms, 14 bands, 493 irreducible k-points): 27 s on 4 vCPUs (AMD EPYC).", "Together these used 36 vCPU-minutes."]}}